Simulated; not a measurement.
{"formula": "Ba2AgGeSi2", "space_group": "Fmmm", "property": "plasma frequency and Fermi velocity", "method": {"name": "r²SCAN", "program": "The DFT code and BoltzTraP2 26.3.1", "known_error": "In our tests on 28 metals, its plasma frequencies missed the measured ones by 13% in the median and were mostly too high, most of all in the magnets Fe and FeSn, at 1.7 and 2.6 times the measured."}, "notes": ["BoltzTraP2 interpolated the bands from 760 irreducible k-points. The sums over the Fermi surface are at 300 K, without spin–orbit coupling. The plasma frequency is Drude's, unscreened. All electrons are taken to have one mean free path λ, which isn't calculated. Correlations that make electrons heavier are left out."], "caution": "Some of these results are doubtful; see the notes after them.", "values": {"plasma_frequency_eV": 1.04, "rms_fermi_velocity_1e5_m_per_s": 2.61, "resistivity_times_mean_free_path_1e-16_ohm_m2": 135, "lowest_plasma_frequency_eV": 0.69, "highest_plasma_frequency_eV": 1.42, "resistivity_times_mean_free_path_along_best_axis_1e-16_ohm_m2": 82.5, "resistivity_times_mean_free_path_along_worst_axis_1e-16_ohm_m2": 218}, "structure": {"cell": {"a": 8.706, "b": 9.959, "c": 15.036}, "sites": [["Ba", "8f", 0.25, 0.25, 0.25], ["Ba", "8h", 0, 0.2458, 0], ["Ag", "8i", 0, 0, 0.3385], ["Ge", "8i", 0, 0, 0.1608], ["Si", "16n", 0.2561, 0, 0.421]], "relaxed_in": "r²SCAN", "starting_structure": "a guess, made by putting other elements into a known structure and scaling its cell"}, "ground_state": {"method": "r²SCAN", "program": "dft", "energy_above_hull_meV_per_atom": 4, "magnetic_order": "none"}, "notes_on_the_results": {"notes": ["The plasma frequency is 1.42 eV along a, 0.88 along b and 0.69 along c, with a root mean square of 1.04. On their own k-mesh, these sums have 0.17 states per eV and atom at the Fermi level.", "The resistivity times λ is 82.5 × 10⁻¹⁶ Ω m² along a, 179 along b and 218 along c, with a harmonic mean of 135.", "In this method it has few carriers, whose number rests on a slight overlap of the bands, so these figures are only rough."]}, "run_times": {"this_property": ["r²SCAN single point with band energies, 7 runs (12 atoms, 144 k-points): from 10 s (bands at 50 k-points) to 39 s (bands at 760 k-points) on 16 vCPUs (AMD EPYC), summing to 2.6 min.", "BoltzTraP2, band interpolation and Boltzmann transport, 4 runs (12 atoms, 6 bands): from 3 s (50 irreducible k-points) to 5 s (760 irreducible k-points) on 4 vCPUs (AMD EPYC), summing to 14 s.", "Together these used 43 vCPU-minutes."]}}